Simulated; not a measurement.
{"formula": "LiSrAsS3", "space_group": "P2_1/c", "property": "orbital make-up of the electronic states", "method": {"name": "r²SCAN, with Löwdin's projections of the states", "program": "our DFT code", "known_error": "In our tests on 61 crystals, our DFT code and VASP agreed within 0.05 eV on a centre and 1 point on a share nine times in ten, but another choice of orbitals often changes a share by 10 to 60% of itself, and typically moves a centre by 0.1 eV, or by 0.3 for an early metal's d and 0.7 for a metal's p."}, "notes": ["Our DFT code projects the states on free atoms' orbitals, made orthogonal by Löwdin's method, and our own script averages over energy, so counts and shares are approximate.", "A shell's centre is the mean energy of the middle 80% of its filled states, over all its element's atoms, and its marks are the means around their 10% and 90% points. Its count includes its share of the bonds, so a formally empty shell has one too.", "Energies are from the valence-band top, and states are counted down to −17 eV. A shell may have gaps between its marks, so its centre is a mean and needn't be a level. Weight in a distant band can pull a mark far out, and the centre too.", "The shares of the highest filled and the lowest empty state are means over any states that are degenerate with them. Those within 0.3 eV can differ, since a flatter band nearby can outweigh that state.", "The rest of the states lies in shells that aren't named, such as most elements' outer s, or in no orbital, as between the atoms. Most metals' empty p shells aren't projected on, so their neighbours' counts and shares take in part of that weight.", "The empty d shell of Sr is projected on for the shares, and not for the counts.", "The d shell of Sr is wide enough to take in part of the neighbours' states, so its weight in the filled states can be too high.", "The remaining notes are on the crystal's structure and ground state.", "The gap in r²SCAN is typically 20 to 30% too narrow, by our tests."], "structure": {"cell": {"a": 5.974, "b": 12.209, "c": 7.788, "beta": 92.63}, "sites": [["Li", "4e", 0.2491, 0.227, 0.1387], ["Sr", "4e", 0.2595, 0.5726, 0.1662], ["As", "4e", 0.2205, 0.5987, 0.6658], ["S", "4e", 0.1503, 0.1318, 0.8552], ["S", "4e", 0.2369, 0.057, 0.3343], ["S", "4e", 0.3311, 0.7233, 0.8687]], "relaxed_in": "r²SCAN", "starting_structure": "a guess, made by putting other elements into another crystal's structure, and relaxing or resizing it with learned potentials"}, "values": {"filled_shells": {"As 4s": {"electrons_per_atom": 1.8, "centre_eV": -10.26, "lower_mark_eV": -14.1, "upper_mark_eV": -2.7}, "As 4p": {"electrons_per_atom": 2.8, "centre_eV": null, "lower_mark_eV": null, "upper_mark_eV": -0.9}, "S 3p": {"electrons_per_atom": 5.0, "centre_eV": -1.99, "lower_mark_eV": -4.5, "upper_mark_eV": -0.6}}, "shares_within_0.3_eV_of_the_valence_band_top_percent": {"S 3p": 70, "As 4p": 16, "As 4s": 9, "Sr 4d": 2, "the rest": 3}, "shares_within_0.3_eV_of_the_conduction_band_bottom_percent": {"As 4p": 30, "S 3p": 25, "Sr 4d": 19, "As 4s": 12, "the rest": 13}, "shares_of_the_highest_filled_state_percent": {"S 3p": 70, "As 4p": 18, "As 4s": 9, "Sr 4d": 1, "the rest": 2}, "shares_of_the_lowest_empty_state_percent": {"As 4p": 29, "S 3p": 23, "Sr 4d": 21, "As 4s": 13, "the rest": 12}}, "ground_state": {"method": "r²SCAN", "program": "our DFT code", "energy_above_hull_meV_per_atom": 0, "magnetic_order": "none"}, "notes_on_the_results": {"notes": ["Part of As 4p lies far down, among the s bands, which pull its lower mark down to −11.9 eV, and can pull its centre too, which comes out at −4.33 eV, so neither is given as a value."]}, "run_times": {"this_property": ["Our DFT code, r²SCAN single point with density of states, 2 runs (24 atoms, 60 k-points, 350-point k-mesh for the density of states): 79 s to 1.8 min each on 16 vCPUs (Intel Xeon).", "Of these, the runs added for the analysis of the shells (methods run: r²SCAN) used 29 vCPU-minutes.", "Of these, the runs added for the analysis of the band edges (methods run: r²SCAN) used 21 vCPU-minutes.", "A calculation may also rest on runs that weren't added for it."]}}